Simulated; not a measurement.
{"material": "R-3m Al₄C₃(0001) on Cm ScAl₃N₄(010) [wurtzite (11-20)]", "family": "junctions of semiconductors and insulators", "design": {"substrate": "ScAl3N4", "film": "Al4C3", "fit": 1}, "method": "One abrupt interface between two stoichiometric slabs in vacuum, at 0 K, with the film strained to the substrate. Indices are on the axes of each space group's standard setting. Each crystal was relaxed beforehand in r²SCAN+rVV10 in VASP. The learned potential PET-MAD ranked its faces and endings, and with D3 chose the arrangement, and but for magnetic metals and some other magnets set the film's thinning and inner displacements and each slab's far face, which DFT holds as they are. r²SCAN+rVV10 in our DFT code (PAW, 480 eV, dipole correction) relaxed up to 6 Å on each side of the interface, and the same atoms of each slab alone, for up to three pairs of endings. The values are those of the pair with the highest work of separation less the cost of its two cuts, which is the potential's less what the bare slabs gain in DFT. Band edges are those of the unstrained bulk crystals in HSE06, plus any spin–orbit shift from r²SCAN in VASP, lined up by the atoms' potentials in each slab's middle, and followed to the interface along any field there.", "check_against_measurements": {"summary": "The valence offsets were compared with published measurements on 103 pairs, whatever face was measured, and the conduction offsets on 40, many of them derived from measured gaps. They were 0.91 and 0.93 eV off (root mean square). Half of the valence offsets were within 0.38 eV, but 19 missed by over 1 eV, and the worst by 3.9 eV. Sorted afterwards, those with a face that is said to be made neutral by a partly filled plane, or with a warning of a field, did no better than predicting no change, and those with a gap of over 6 eV were about 1.2 eV off. The work and the dipole are unchecked. About a fifth of the library was added after this comparison: most of its magnets, ordered alloys and semimetals, every crystal of over 24 atoms, and those with Pr, Nd or a noble gas.", "properties": {"valence offset": {"bar": "missed, with a mean error in a change of 0.92 eV, against a bar of 0.35 and 1.76 for predicting no change", "least_change_taken_as_resolved": "0.95 eV"}, "conduction offset": {"bar": "missed, with a mean error in a change of 0.70 eV, against a bar of 0.35 and 1.42 for predicting no change", "least_change_taken_as_resolved": "0.95 eV"}}}, "known_limit": "Our DFT code often warns that a k-mesh, which is shifted off Γ, lacks the crystal's symmetry. For 107 bulk crystals with that warning, the HSE06 gaps were within 0.1 eV of VASP's. Its effect on the slabs is untested.", "warnings": ["ScAl₃N₄ is a small ordered cell, which stands for a crystal whose mixed atoms are usually disordered. Its gap and band edges may differ from a random one's by a few tenths of an eV.", "Nothing tests how far the two crystals would react in time, or whether this interface could be grown. Other faces, endings or oxygen contents can give very different values."], "substrate": {"formula": "ScAl3N4", "space_group": "Cm", "lattice_lengths_A": [11.554, 3.202, 5.592], "face": "(010)", "cells_in_the_ending": 1, "outer_planes_before_relaxing": "ScAl₃N₄, ScAl₃N₄ at 1.6 Å", "on_the_relaxed_bare_face": "each element's outermost atom lies at a depth of 0.0 Å for Sc, 0.1 Å for N and 0.4 Å for Al", "hse06_gap_eV": 5.04, "r2scan_rvv10_gap_without_spin_orbit_coupling_eV": 4.23, "spin_orbit_coupling_included": false, "bare_ionisation_energy_eV": 6.02, "bare_electron_affinity_eV": 0.98}, "film": {"formula": "Al4C3", "space_group": "R-3m", "lattice_lengths_A": [3.33, 3.33, 24.898], "face": "(0001)", "cells_in_the_ending": 1, "outer_planes_before_relaxing": "Al, C at 0.3 Å, Al at 2.2 Å", "on_the_relaxed_bare_face": "each element's outermost atom lies at a depth of 0.0 Å for Al and 0.2 Å for C", "note": "The lattice lengths are the unstrained crystal's, and the bare levels the strained film's.", "hse06_gap_eV": 2.14, "r2scan_rvv10_gap_without_spin_orbit_coupling_eV": 1.67, "spin_orbit_coupling_included": false, "bare_ionisation_energy_eV": 4.5, "bare_electron_affinity_eV": 2.35}, "fit": "6 cells of Al₄C₃(0001) on 1 of ScAl₃N₄(010), with [10-10] along [001], in 56.5 Å² and 222 atoms; the film is strained by +1.2% and −3.1% in the plane and +0.3% along its normal", "values": {"valence_offset_eV": 1.41, "conduction_offset_eV": -1.48, "work_of_separation_J_per_m2": 1.51, "shortest_distance_across_A": 1.9, "interface_dipole_eV": -0.11, "alignment": "straddling (type I), with the lower conduction edge in Al₄C₃ and the higher valence edge in Al₄C₃"}, "standard_errors": {}, "definitions": {"valence_offset_eV": "The film's valence edge less the substrate's.", "conduction_offset_eV": "The film's conduction edge less the substrate's.", "work_of_separation_J_per_m2": "The energy to part the interface into two relaxed slabs, with the film still strained.", "shortest_distance_across_A": "The shortest distance between an atom of the substrate and one of the film.", "interface_dipole_eV": "How far joining raises the film's levels against the substrate's, from where a common vacuum level puts them."}, "search": ["the learned potential PET-MAD, with D3's dispersion, relaxed 32 placings, and has a work of separation of 1.54 J/m² for this one", "ScAl₃N₄ ends, before relaxing and in one cell of its face, in ScAl₃N₄, ScAl₃N₄ at 1.6 Å", "Al₄C₃ ends, before relaxing and in one cell of its face, in Al, C at 0.3 Å, Al at 2.2 Å", "ScAl₃N₄'s indices are on its ordered cell's axes, and its (010) is the (11-20) face of its parent wurtzite"], "other_endings": [], "bonding": "shortest distance across 1.90 Å (Al–N, the film's atom first); contacts within 1.17 times their covalent radii and 0.7 Å of both atoms' shortest: Al–N 7.1 per nm² at 1.90–2.00 Å, C–Al 1.8 per nm² at 2.21 Å, Al–Al 3.5 per nm² at 2.56–2.57 Å, Al–Sc 1.8 per nm² at 2.62 Å, C–Sc 3.5 per nm² at 2.71–2.79 Å", "structure": {"cell_A": [[5.592, 0.0, 0.0], [0.0, 10.111, 0.0], [0.0, 0.0, 56.0]], "symbols": "Sc Al Al Al N N N N Sc Al Al Al N N N N Sc Al Al Al N N N N Sc Al Al Al N N N N Sc Al Al Al N N N N Sc Al Al Al N N N N Sc Al Al Al N N N N Sc Al Al Al N N N N Sc Al Al Al N N N N Sc Al Al Al N N N N Sc Al Al Al N N N N Sc Al Al Al N N N N Al C Al C Al C Al Al C Al C Al C Al Al C Al C Al C Al Al C Al C Al C Al Al C Al C Al C Al Al C Al C Al C Al Al C Al C Al C Al Al C Al C Al C Al Al C Al C Al C Al Al C Al C Al C Al Al C Al C Al C Al Al C Al C Al C Al Al C Al C Al C Al Al C Al C Al C Al Al C Al C Al C Al Al C Al C Al C Al Al C Al C Al C Al Al C Al C Al C Al", "substrate_atoms": 96, "positions_from_the_learned_potential_A": [[2.72, 4.99, 6.59], [4.48, 2.71, 7.17], [3.01, 0.13, 7.04], [4.41, 7.66, 7.08], [4.64, 4.47, 6.88], [2.86, 1.93, 6.96], [4.55, 9.41, 6.68], [2.78, 6.93, 6.96], [0.03, 10.06, 8.27], [1.87, 7.6, 8.41], [5.57, 5.1, 8.37], [1.83, 2.55, 8.42], [2.0, 9.51, 8.41], [0.0, 7.06, 8.42], [1.73, 4.41, 8.29], [0.01, 2.03, 8.47], [2.77, 5.04, 9.95], [4.69, 2.62, 10.06], [2.84, 0.04, 10.02], [4.64, 7.6, 10.04], [4.78, 4.52, 10.01], [2.82, 2.01, 10.02], [4.58, 9.48, 9.95], [2.78, 7.12, 10.03], [0.0, 10.11, 11.6], [1.91, 7.68, 11.6], [0.04, 5.11, 11.6], [1.86, 2.54, 11.6], [2.0, 9.58, 11.6], [0.04, 7.07, 11.6], [1.76, 4.41, 11.6], [0.0, 2.08, 11.6], [2.8, 5.05, 13.2], [4.7, 2.63, 13.2], [2.83, 0.05, 13.2], [4.66, 7.6, 13.2], [4.79, 4.53, 13.2], [2.84, 2.01, 13.2], [4.55, 9.47, 13.2], [2.8, 7.13, 13.2], [0.0, 10.11, 14.8], [1.91, 7.68, 14.8], [0.04, 5.11, 14.8], [1.86, 2.54, 14.8], [2.0, 9.58, 14.8], [0.04, 7.07, 14.8], [1.76, 4.41, 14.8], [0.0, 2.08, 14.8], [2.8, 5.05, 16.4], [4.7, 2.63, 16.4], [2.83, 0.05, 16.4], [4.66, 7.6, 16.4], [4.79, 4.53, 16.4], [2.84, 2.01, 16.4], [4.55, 9.47, 16.4], [2.8, 7.13, 16.4], [0.0, 10.11, 18.0], [1.91, 7.68, 18.0], [0.04, 5.11, 18.0], [1.86, 2.54, 18.0], [2.0, 9.58, 18.0], [0.04, 7.07, 18.0], [1.76, 4.41, 18.0], [0.0, 2.08, 18.0], [2.8, 5.05, 19.58], [4.7, 2.61, 19.6], [2.84, 0.05, 19.61], [4.66, 7.62, 19.58], [4.78, 4.52, 19.59], [2.84, 2.0, 19.61], [4.58, 9.48, 19.64], [2.8, 7.14, 19.58], [0.0, 10.08, 21.3], [1.89, 7.71, 21.14], [0.05, 5.11, 21.16], [1.84, 2.51, 21.19], [2.02, 9.61, 21.24], [0.03, 7.1, 21.17], [1.75, 4.37, 21.17], [5.59, 2.03, 21.18], [2.85, 5.07, 22.68], [4.7, 2.56, 22.78], [2.83, 10.1, 22.92], [4.61, 7.67, 22.77], [4.78, 4.44, 22.71], [2.82, 2.0, 22.88], [4.61, 9.54, 23.03], [2.81, 7.11, 22.67], [0.06, 0.05, 24.75], [1.71, 7.43, 24.15], [5.55, 5.08, 24.25], [1.8, 2.82, 24.28], [1.94, 9.26, 24.36], [5.53, 6.92, 24.18], [1.78, 4.67, 24.31], [0.08, 2.19, 24.34], [1.81, 10.09, 49.41], [5.5, 10.09, 49.15], [5.52, 10.09, 47.21], [1.78, 10.09, 46.2], [0.83, 1.66, 45.22], [0.84, 1.67, 43.31], [1.73, 10.09, 42.96], [0.85, 1.67, 41.14], [1.75, 10.09, 40.8], [1.77, 10.09, 38.89], [0.83, 1.66, 37.89], [2.68, 1.67, 36.89], [2.7, 1.67, 34.98], [0.8, 1.67, 34.64], [5.51, 3.35, 32.82], [0.81, 1.67, 32.47], [0.86, 1.71, 30.59], [5.51, 10.1, 29.59], [1.88, 10.07, 28.82], [1.64, 0.03, 26.98], [2.61, 8.73, 26.17], [1.81, 3.35, 49.41], [5.5, 3.34, 49.15], [5.52, 3.35, 47.21], [1.78, 3.35, 46.2], [0.83, 5.03, 45.22], [0.84, 5.04, 43.31], [1.73, 3.35, 42.96], [0.85, 5.04, 41.14], [1.75, 3.35, 40.8], [1.77, 3.35, 38.89], [0.83, 5.04, 37.89], [2.68, 5.04, 36.89], [2.7, 5.04, 34.98], [0.8, 5.04, 34.64], [5.51, 6.72, 32.82], [0.81, 5.04, 32.47], [0.78, 5.06, 30.51], [5.47, 3.42, 29.57], [1.71, 3.39, 28.53], [1.76, 3.26, 26.6], [2.65, 1.58, 26.73], [4.61, 1.66, 49.41], [2.71, 1.66, 49.15], [2.73, 1.66, 47.21], [4.57, 1.66, 46.2], [3.63, 3.35, 45.22], [3.63, 3.35, 43.31], [4.53, 1.67, 42.96], [3.65, 3.35, 41.14], [4.54, 1.67, 40.8], [4.57, 1.66, 38.89], [3.62, 3.35, 37.89], [5.47, 3.35, 36.89], [5.5, 3.35, 34.98], [3.6, 3.35, 34.64], [2.71, 5.04, 32.82], [3.61, 3.35, 32.47], [3.59, 3.45, 30.57], [2.7, 1.71, 29.69], [4.49, 1.84, 28.76], [4.51, 1.56, 26.92], [5.4, 10.06, 27.37], [1.81, 6.72, 49.41], [5.5, 6.71, 49.15], [5.52, 6.72, 47.21], [1.78, 6.72, 46.2], [0.83, 8.4, 45.22], [0.84, 8.41, 43.31], [1.73, 6.72, 42.96], [0.85, 8.41, 41.14], [1.75, 6.72, 40.8], [1.77, 6.72, 38.89], [0.83, 8.41, 37.89], [2.68, 8.41, 36.89], [2.7, 8.41, 34.98], [0.8, 8.41, 34.64], [5.51, 10.09, 32.82], [0.81, 8.41, 32.47], [0.79, 8.35, 30.55], [5.45, 6.67, 29.48], [1.7, 6.75, 28.38], [1.79, 6.85, 26.43], [2.56, 5.01, 26.01], [4.61, 5.03, 49.41], [2.71, 5.03, 49.15], [2.73, 5.03, 47.21], [4.57, 5.03, 46.2], [3.63, 6.72, 45.22], [3.63, 6.72, 43.31], [4.53, 5.04, 42.96], [3.65, 6.72, 41.14], [4.54, 5.04, 40.8], [4.57, 5.03, 38.89], [3.62, 6.72, 37.89], [5.47, 6.72, 36.89], [5.5, 6.72, 34.98], [3.6, 6.72, 34.64], [2.71, 8.41, 32.82], [3.61, 6.72, 32.47], [3.57, 6.63, 30.55], [2.67, 5.04, 29.45], [4.54, 4.98, 28.32], [4.6, 4.95, 26.27], [5.42, 3.02, 26.12], [4.61, 8.4, 49.41], [2.71, 8.4, 49.15], [2.73, 8.4, 47.21], [4.57, 8.4, 46.2], [3.63, 10.09, 45.22], [3.63, 10.09, 43.31], [4.53, 8.41, 42.96], [3.65, 10.09, 41.14], [4.54, 8.41, 40.8], [4.57, 8.4, 38.89], [3.62, 10.09, 37.89], [5.47, 10.09, 36.89], [5.5, 10.09, 34.98], [3.6, 10.09, 34.64], [2.71, 1.67, 32.82], [3.61, 10.09, 32.47], [3.73, 10.05, 30.6], [2.67, 8.34, 29.65], [4.35, 8.11, 28.55], [4.5, 8.51, 26.68], [5.38, 6.89, 26.07]], "relaxed_positions_A": [[2.72, 4.99, 6.59], [4.48, 2.71, 7.17], [3.01, 0.13, 7.04], [4.41, 7.66, 7.08], [4.64, 4.47, 6.88], [2.86, 1.93, 6.96], [4.55, 9.41, 6.68], [2.78, 6.93, 6.96], [0.03, 10.06, 8.27], [1.87, 7.6, 8.41], [5.57, 5.1, 8.37], [1.83, 2.55, 8.42], [2.0, 9.51, 8.41], [0.0, 7.06, 8.42], [1.73, 4.41, 8.29], [0.01, 2.03, 8.47], [2.77, 5.04, 9.95], [4.69, 2.62, 10.06], [2.84, 0.04, 10.02], [4.64, 7.6, 10.04], [4.78, 4.52, 10.01], [2.82, 2.01, 10.02], [4.58, 9.48, 9.95], [2.78, 7.12, 10.03], [0.0, 10.11, 11.6], [1.91, 7.68, 11.6], [0.04, 5.11, 11.6], [1.86, 2.54, 11.6], [2.0, 9.58, 11.6], [0.04, 7.07, 11.6], [1.76, 4.41, 11.6], [0.0, 2.08, 11.6], [2.8, 5.05, 13.2], [4.7, 2.63, 13.2], [2.83, 0.05, 13.2], [4.66, 7.6, 13.2], [4.79, 4.53, 13.2], [2.84, 2.01, 13.2], [4.55, 9.47, 13.2], [2.8, 7.13, 13.2], [0.0, 10.11, 14.8], [1.91, 7.68, 14.8], [0.04, 5.11, 14.8], [1.86, 2.54, 14.8], [2.0, 9.58, 14.8], [0.04, 7.07, 14.8], [1.76, 4.41, 14.8], [0.0, 2.08, 14.8], [2.8, 5.05, 16.4], [4.7, 2.63, 16.4], [2.83, 0.05, 16.4], [4.66, 7.6, 16.4], [4.79, 4.53, 16.4], [2.84, 2.01, 16.4], [4.55, 9.47, 16.4], [2.8, 7.13, 16.4], [0.0, 10.11, 18.0], [1.91, 7.68, 18.0], [0.04, 5.11, 18.0], [1.86, 2.54, 18.0], [2.0, 9.58, 18.0], [0.04, 7.07, 18.0], [1.76, 4.41, 18.0], [0.0, 2.08, 18.0], [2.8, 5.04, 19.59], [4.71, 2.61, 19.61], [2.84, 0.06, 19.62], [4.66, 7.62, 19.59], [4.79, 4.52, 19.59], [2.84, 2.01, 19.61], [4.58, 9.49, 19.64], [2.8, 7.13, 19.58], [0.0, 10.07, 21.31], [1.9, 7.7, 21.14], [0.04, 5.11, 21.17], [1.85, 2.51, 21.21], [2.03, 9.6, 21.24], [0.03, 7.1, 21.18], [1.75, 4.38, 21.18], [5.59, 2.02, 21.19], [2.85, 5.06, 22.71], [4.71, 2.56, 22.79], [2.83, 10.1, 22.92], [4.61, 7.67, 22.78], [4.79, 4.44, 22.72], [2.83, 2.0, 22.89], [4.61, 9.54, 23.03], [2.81, 7.1, 22.68], [0.07, 0.04, 24.77], [1.71, 7.44, 24.16], [5.55, 5.08, 24.27], [1.8, 2.8, 24.29], [1.95, 9.27, 24.37], [5.53, 6.92, 24.18], [1.77, 4.65, 24.33], [0.09, 2.17, 24.34], [1.8, 10.08, 49.43], [5.49, 10.08, 49.18], [5.51, 10.08, 47.24], [1.77, 10.08, 46.23], [0.82, 1.66, 45.25], [0.83, 1.66, 43.34], [1.72, 10.09, 42.99], [0.84, 1.66, 41.17], [1.74, 10.09, 40.83], [1.76, 10.09, 38.91], [0.82, 1.66, 37.92], [2.67, 1.66, 36.92], [2.69, 1.66, 35.01], [0.79, 1.66, 34.67], [5.5, 3.35, 32.84], [0.8, 1.66, 32.5], [0.86, 1.71, 30.61], [5.5, 10.11, 29.62], [1.86, 10.07, 28.83], [1.62, 0.04, 26.99], [2.6, 8.73, 26.18], [1.8, 3.34, 49.43], [5.49, 3.34, 49.18], [5.51, 3.34, 47.24], [1.77, 3.34, 46.23], [0.82, 5.03, 45.25], [0.83, 5.03, 43.34], [1.72, 3.35, 42.99], [0.84, 5.03, 41.17], [1.74, 3.35, 40.83], [1.76, 3.35, 38.91], [0.82, 5.03, 37.92], [2.67, 5.03, 36.92], [2.69, 5.03, 35.01], [0.79, 5.03, 34.67], [5.5, 6.72, 32.84], [0.8, 5.03, 32.5], [0.77, 5.06, 30.54], [5.47, 3.42, 29.59], [1.7, 3.4, 28.54], [1.75, 3.26, 26.63], [2.63, 1.59, 26.75], [4.6, 1.66, 49.43], [2.7, 1.66, 49.18], [2.72, 1.66, 47.24], [4.56, 1.66, 46.23], [3.62, 3.34, 45.25], [3.62, 3.35, 43.34], [4.52, 1.66, 42.99], [3.64, 3.35, 41.17], [4.53, 1.66, 40.83], [4.56, 1.66, 38.91], [3.61, 3.35, 37.92], [5.47, 3.35, 36.92], [5.49, 3.35, 35.01], [3.59, 3.35, 34.67], [2.7, 5.03, 32.84], [3.6, 3.35, 32.5], [3.59, 3.44, 30.6], [2.7, 1.7, 29.72], [4.48, 1.84, 28.78], [4.49, 1.55, 26.92], [5.39, 10.06, 27.37], [1.8, 6.71, 49.43], [5.49, 6.71, 49.18], [5.51, 6.71, 47.24], [1.77, 6.71, 46.23], [0.82, 8.4, 45.25], [0.83, 8.4, 43.34], [1.72, 6.72, 42.99], [0.84, 8.4, 41.17], [1.74, 6.72, 40.83], [1.76, 6.72, 38.91], [0.82, 8.4, 37.92], [2.67, 8.4, 36.92], [2.69, 8.4, 35.01], [0.79, 8.4, 34.67], [5.5, 10.09, 32.84], [0.8, 8.4, 32.5], [0.79, 8.35, 30.57], [5.44, 6.67, 29.49], [1.7, 6.75, 28.38], [1.79, 6.85, 26.44], [2.55, 5.01, 26.02], [4.6, 5.03, 49.43], [2.7, 5.03, 49.18], [2.72, 5.03, 47.24], [4.56, 5.03, 46.23], [3.62, 6.71, 45.25], [3.62, 6.72, 43.34], [4.52, 5.03, 42.99], [3.64, 6.72, 41.17], [4.53, 5.03, 40.83], [4.56, 5.03, 38.91], [3.61, 6.72, 37.92], [5.47, 6.72, 36.92], [5.49, 6.72, 35.01], [3.59, 6.72, 34.67], [2.7, 8.4, 32.84], [3.6, 6.72, 32.5], [3.56, 6.64, 30.57], [2.67, 5.04, 29.48], [4.52, 4.97, 28.31], [4.59, 4.95, 26.26], [5.41, 3.01, 26.12], [4.6, 8.4, 49.43], [2.7, 8.4, 49.18], [2.72, 8.4, 47.24], [4.56, 8.4, 46.23], [3.62, 10.08, 45.25], [3.62, 10.09, 43.34], [4.52, 8.4, 42.99], [3.64, 10.09, 41.17], [4.53, 8.4, 40.83], [4.56, 8.4, 38.91], [3.61, 10.09, 37.92], [5.47, 10.09, 36.92], [5.49, 10.09, 35.01], [3.59, 10.09, 34.67], [2.7, 1.66, 32.84], [3.6, 10.09, 32.5], [3.73, 10.05, 30.62], [2.67, 8.34, 29.66], [4.33, 8.1, 28.55], [4.49, 8.51, 26.7], [5.38, 6.89, 26.08]], "largest_force_eV_per_A": 0.03}, "run_times": ["structure search with the learned potential PET-MAD and D3 (222 atoms): 411 s on 16 vCPUs (AMD EPYC).", "r²SCAN+rVV10 potentials and edges of a bulk crystal in our DFT code, 2 runs (7 to 8 atoms): 4 to 5 s each on 16 vCPUs (AMD EPYC).", "HSE06 band edges of a bulk crystal in our DFT code, 2 runs (7 to 8 atoms): 8 to 17 s each on 16 vCPUs (AMD EPYC).", "r²SCAN+rVV10 relaxation of a slab in our DFT code, 3 runs (96 to 222 atoms): 75 to 258 s each on 16 vCPUs (AMD EPYC, Intel Xeon).", "r²SCAN+rVV10 single point of a slab in our DFT code, 3 runs (96 to 222 atoms): 20 to 87 s each on 16 vCPUs (AMD EPYC)."]}